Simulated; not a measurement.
{"formula": "YZrGe4", "space_group": "Amm2", "property": "orbital make-up of the electronic states", "method": {"name": "r²SCAN, with Löwdin's projections of the states", "program": "our DFT code", "known_error": "In our tests on 61 crystals, our DFT code and VASP agreed within 0.05 eV on a centre and 1 point on a share nine times in ten, but another choice of orbitals often changes a share by 10 to 60% of itself, and typically moves a centre by 0.1 eV, or by 0.3 for an early metal's d and 0.7 for a metal's p."}, "notes": ["Our DFT code projects the states on free atoms' orbitals, made orthogonal by Löwdin's method, and our own script averages over energy, so counts and shares are approximate.", "A shell's centre is the mean energy of the middle 80% of its filled states, over all its element's atoms, and its marks are the means around their 10% and 90% points. Its count includes its share of the bonds, so a formally empty shell has one too.", "Energies are from the Fermi level, and states are counted down to −17 eV. A shell may have gaps between its marks, so its centre is a mean and needn't be a level. Weight in a distant band can pull a mark far out, and the centre too.", "Densities of states are of both spins, and are converged to about 5%, except beside narrow peaks and in dips. Those at the Fermi level are averaged over about 0.1 eV, so beside a steep edge they take in its tail.", "The rest of the states lies in shells that aren't named, such as most elements' outer s, or in no orbital, as between the atoms. Most metals' empty p shells aren't projected on, so their neighbours' counts and shares take in part of that weight.", "The d shell of Y is wide enough to take in part of the neighbours' states, so its weight in the filled states and at the Fermi level can be too high."], "structure": {"cell": {"a": 3.812, "b": 3.883, "c": 16.023}, "sites": [["Y", "2a", 0, 0, 0], ["Zr", "2b", 0.5, 0, 0.2155], ["Ge", "2a", 0, 0, 0.3539], ["Ge", "2a", 0, 0, 0.6691], ["Ge", "2b", 0.5, 0, 0.5664], ["Ge", "2b", 0.5, 0, 0.8507]], "relaxed_in": "r²SCAN", "starting_structure": "a guess, made by putting other elements into a known structure and scaling its cell"}, "values": {"filled_shells": {"Y 4d": {"electrons_per_atom": 2.2, "centre_eV": -2.54, "lower_mark_eV": -8.3, "upper_mark_eV": -0.5}, "Zr 4d": {"electrons_per_atom": 3.1, "centre_eV": -2.38, "lower_mark_eV": -7.2, "upper_mark_eV": -0.6}, "Ge 4s": {"electrons_per_atom": 1.4, "centre_eV": -8.51, "lower_mark_eV": -11.2, "upper_mark_eV": -4.0}, "Ge 4p": {"electrons_per_atom": 2.7, "centre_eV": -3.03, "lower_mark_eV": -7.8, "upper_mark_eV": -0.9}}, "states_at_the_fermi_level_per_eV_per_atom": 0.26, "mean_states_per_eV_per_atom_in_ranges_from_the_fermi_level": {"−1.5 to 0 eV": 0.52, "−0.3 to 0 eV": 0.27, "0 to 0.3 eV": 0.24, "0 to 1.5 eV": 0.31}, "shares_at_the_fermi_level_percent": {"Ge 4p": 45, "Y 4d": 25, "Zr 4d": 24, "Ge 4s": 4, "the rest": 3}, "states_at_the_fermi_level_per_eV_per_atom_of_its_element": {"Y 4d": 0.39, "Zr 4d": 0.38, "Ge 4s": 0.014, "Ge 4p": 0.18}}, "ground_state": {"method": "r²SCAN", "program": "our DFT code", "energy_above_hull_meV_per_atom": 6, "magnetic_order": "none"}, "notes_on_the_results": {"notes": ["Within 1.5 eV of the Fermi level the density of states, per eV and atom and averaged over about 0.1 eV, is highest (0.87) at −1.45 eV. Within 1.5 eV of the Fermi level it is lowest (0.20) at +0.30 eV."]}, "run_times": {"this_property": ["Our DFT code, r²SCAN single point with density of states (6 atoms, 900 k-points, 17×17×17 k-mesh for the density of states): 39 s on 16 vCPUs (AMD EPYC)."]}}